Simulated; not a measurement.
{"reaction": "SiHCl3 + CH3C(O)OH → SiHCl2OC(CH3)(O) + HCl", "what": "Protolysis in the gas: the CH3C(O)O of CH3C(O)OH takes the place of Cl on Si, and that leaves with its H.", "about": "One reaction of two uncharged molecules in the gas. The first is a precursor for atomic layer or chemical vapour deposition, a fragment of one or the product of its earlier exchanges, and the other a co-reactant, etchant, by-product or radical that it may meet. Such reactions run where doses overlap, and are only analogues of those on a surface. The reaction was listed by rule, so the same pair may react faster in another way, and its molecules may never have been made. Each is taken as a monomer, though some, such as BH3 and many of Al's, dimerise. Formulas show which atoms are joined, and no multiple bonds.", "method": {"program": "PySCF 2.15.1, in Gaussian basis sets with density fitting. Elements beyond Kr have scalar-relativistic core potentials, and lighter ones no relativity.", "search": "The learned potential OrbMol-v2 searched each molecule's shapes, conformers and spins. It sought the path from random guesses with the bonds half made, and by drawing the free molecules together, and followed each saddle down on both sides. Isomers of one complex are taken to interconvert freely.", "structures": "The lowest few forms of each molecule and the lowest path's saddles were relaxed in ωB97X-D3(BJ), in def2-TZVP with def2-SVP on C and H. So were that path's intermediates, and the reactants' complex and the deepest one where the potential binds them by over 34 kJ/mol, in one whole spin. That functional also gave the harmonic vibrations (by finite differences), the dipoles, the Mayer bond orders and the Hirshfeld charges, whose free atoms are spherical, spin-restricted Hartree–Fock ones.", "energies": "Single points on those structures in def2-TZVPD, with no counterpoise correction. ωB97M-V is the main method, and each molecule has the spin that is lowest in it. Open shells are unrestricted, and so is a singlet saddle, pair's complex or molecule with a partly filled d shell, where ωB97X-D3(BJ) finds that lower. Those states were tested for stability only in that functional, from which the others start. The d⁰ molecules of Cr, Ru and Os were tested too, unless a doubt says otherwise, but are taken as open shells only where all four functionals prefer that by 8 kJ/mol or more, since exact exchange favours it. Other singlet molecules are restricted and untested. r²SCAN has no exact exchange, and usually puts barriers too low. Spin–orbit coupling is left out, but for the levels of free O, OH and halogen atoms, which are from separate first-order PBE0 runs in our DFT code.", "CCSD(T)": "On restricted Hartree–Fock orbitals with a frozen core, in def2-TZVPP, plus MP2's change on going to def2-QZVPP. It isn't extrapolated to a complete basis. Transition metals' outer s and p shells, and the d shells of Ga to Br and In to I, are correlated in these valence bases with no counterpoise correction, which overbinds their saddles and complexes (by up to 26 kJ/mol, or 39%, in a few tests in MP2).", "thermal_terms": "Ideal gases at 1 bar, of rigid rotors with unscaled harmonic vibrations, each in one conformer. The entropy of modes under about 100 cm⁻¹ is damped by Grimme's formula. All the methods share these terms."}, "known_errors": ["Against measurements on small molecules, ωB97M-V missed three of our five marks. Its reaction enthalpies are off by 7 kJ/mol on average (8%) in 27 cases with no transition metal, which passed, and by 20 (24%) in 14 with one, which missed. Its 16 rates of abstraction are off threefold on average, which passed. Its 12 other rates are off twentyfold, and their changes between like cases by 106%, which missed. The worst are its only two of transition metals: Ti(NMe2)4 with NH3 is ten million times too slow, for no known reason, and Fe(CO)4 with H2, which changes spin, 20,000 times too fast. Its 20 activation energies are off by 7 kJ/mol (42%), which missed. In that order CCSD(T), which lacks that Ti case, is off by 6%, 16%, elevenfold, eightfold and 21%. Four more cases have no calculated rate. Nearly all the rates are of silanes and germanes, and none is of Mo, W, Ru, Rh or Ir, nor of an exchange between centres, a silylation, an addition to an oxo or a transfer of O.", "In 47 random cases with a rate, most of them small, a separate search from other random starts gave one over ten times higher in 1 (2%), by 300,000 times, and over ten times lower in 2.", "DFT refines only the potential's lowest saddle for a stage, unless that fails. "], "molecules": {"SiHCl3": {"spin": "singlet", "reacting_bonds": ["Si–Cl 2.03 Å, order 1.22"], "charges_e": ["Si +0.35"], "dipole_D": 0.83, "symmetry_number": 3}, "CH3C(O)OH": {"spin": "singlet", "reacting_bonds": ["H–O 0.97 Å, order 0.95"], "dipole_D": 1.77, "symmetry_number": 1}, "SiHCl2OC(CH3)(O)": {"spin": "singlet", "reacting_bonds": ["Si–O 1.67 Å, order 1.05; summed over that group's 2 donor atoms, 1.14"], "charges_e": ["Si +0.41"], "dipole_D": 2.31, "symmetry_number": 1}, "HCl": {"spin": "singlet", "reacting_bonds": ["H–Cl 1.28 Å, order 0.99"], "dipole_D": 1.26, "symmetry_number": 1}}, "reaction_enthalpy_at_298_K_kJ_mol": {"ωB97M-V": -2.1, "PW6B95-D3(BJ)": 1.1, "PBE0-D3(BJ)": 5.7, "r²SCAN-D4": 0.5, "CCSD(T)": -5.4, "range": "11.1 kJ/mol, of values near zero", "signs": "differ"}, "of_which_zero_point_kJ_mol": -11.6, "reaction_entropy_at_298_K_J_mol_K": -15.0, "ωB97M-V_reaction_free_energy_at_1_bar_kJ_mol": {"100 °C": 3.9, "200 °C": 5.8, "300 °C": 7.7, "400 °C": 9.5}, "paths": [{"whole_spin": "singlet", "tries": 192, "path": "The lowest found, which DFT didn't confirm whole, so it has no rate. A lower one may exist.", "stages": [{"no_saddle_in_DFT": "The potential has one between the reactants' complex and the products' complex. DFT converged one from it, but its descents didn't reach those minima.", "electronic_energy_of_the_potentials_saddle_over_the_free_reactants_kJ_mol": {"ωB97M-V": 39.6, "PW6B95-D3(BJ)": 41.4, "PBE0-D3(BJ)": 34.8, "r²SCAN-D4": 31.6, "range": "9.8 kJ/mol, 27% of their mean size", "signs": "agree"}}]}], "doubts": ["Some of these results are doubtful; see the notes after them."], "notes_on_the_results": {"doubts": ["On the potential the singlet saddle's descent towards the reactants stops in a strained form, about 41 kJ/mol over them. The way between the two wasn't sought, so the barrier may be higher."]}, "run_times": ["search over shapes, conformers and spins, with the learned potential OrbMol-v2, 4 runs (2 to 11 atoms): 10 to 44 s each on 4 vCPUs (AMD EPYC, Intel Xeon).", "ωB97X-D3(BJ) relaxations and vibrations, and single points in four functionals, in PySCF, 2 runs (5 to 11 atoms): 83 to 430 s each on 8 vCPUs (AMD EPYC, Intel Xeon).", "ωB97X-D3(BJ) relaxations and vibrations, and single points in four functionals, in PySCF, 2 runs (2 to 8 atoms): 8 to 142 s each on 4 vCPUs (AMD EPYC).", "search for a reaction's path, with the learned potential OrbMol-v2, 2 runs (13 atoms): 376 to 542 s each on 16 vCPUs (AMD EPYC).", "ωB97X-D3(BJ) saddle search and vibrations, and single points in four functionals, in PySCF (13 atoms): 4,174 s on 8 vCPUs (AMD EPYC).", "CCSD(T) in a triple-zeta basis, and MP2 in that and a quadruple-zeta one, in PySCF, 2 runs (2 to 5 atoms): 4 to 143 s each on 4 vCPUs (AMD EPYC).", "CCSD(T) in a triple-zeta basis, and MP2 in that and a quadruple-zeta one, in PySCF (8 atoms): 94 s on 8 vCPUs (AMD EPYC).", "CCSD(T) in a triple-zeta basis, and MP2 in that and a quadruple-zeta one, in PySCF (11 atoms): 733 s on 16 vCPUs (AMD EPYC)."]}